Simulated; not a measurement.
{"series": "Paramagnetic pairs with C on a site of Si in 4H-SiC, at the charge 0", "what_changes": "its partner (a small v is a vacancy)", "about": "These values are gathered from the members' own records, and the series may have further members that aren't given here. A pair of members is compared in the methods that have both. The methods disagree on it if two put it in opposite orders, each by more than any stated margin, and it's otherwise too close to tell if one is within that margin. Signs are counted likewise. A percentage is null where the mean size is within the margin. Agreement between methods doesn't show that they're right.", "quantities": [{"quantity": "the principal hyperfine coupling of ¹³C, for the shell and along the axis where it's largest in HSE06, in MHz", "methods_and_checks": ["These are calculated by DFT in VASP, in HSE06, a dielectric-dependent PBE0, r²SCAN and PBEsol, all at HSE06's static structure, with no spin–orbit coupling. Even in the hybrids, a small isotropic part can be off by tens of per cent or more for that reason, as each record's tests on radicals show. Each cell has one k-point. For the same spin density a coupling goes as 1/S. Against measured couplings, HSE06's median error in size was 7% for nuclei other than transition-metal guests' own, which passed our check, and 39% for those, which missed it: d³ and d⁵ ions were too small, and the d⁷ and d⁸ ions of Co, Ni and Cu too large."], "members": [{"member": "Al_Si, S = 1/2", "note": "on the quasi-cubic site of Si and the quasi-cubic site of Si", "HSE06": 125.0, "DD-PBE0": 103.0, "r²SCAN": 118.0, "PBEsol": 66.0}, {"member": "B_Si, S = 1/2", "note": "on the quasi-cubic site of Si and the quasi-cubic site of Si", "HSE06": 217.0, "DD-PBE0": 204.0, "r²SCAN": 273.0, "PBEsol": 170.0}, {"member": "Cl_C, S = 1/2", "note": "on the hexagonal site of C and the quasi-cubic site of Si. In PBEsol this coupling differs between the one k-point and a mesh by 14% of the larger.", "HSE06": 30.7, "DD-PBE0": 30.5, "r²SCAN": 34.7, "PBEsol": 29.2}, {"member": "F_C, S = 1/2", "note": "on the hexagonal site of Si and the quasi-cubic site of C", "HSE06": 237.0, "DD-PBE0": 217.0, "r²SCAN": 301.0, "PBEsol": 169.0}, {"member": "Ga_Si, S = 1/2", "note": "on the hexagonal site of Si and the quasi-cubic site of Si", "HSE06": 132.0, "DD-PBE0": 114.0, "r²SCAN": 141.0, "PBEsol": 74.5}, {"member": "H_i, S = 1/2", "note": "on the hexagonal site of Si", "HSE06": 226.0, "DD-PBE0": 208.0, "r²SCAN": 283.0, "PBEsol": 165.0}, {"member": "Mg_Si, S = 1", "note": "on the hexagonal site of Si and the quasi-cubic site of Si; another state is close", "HSE06": 107.0, "DD-PBE0": 101.0, "r²SCAN": 135.0, "PBEsol": 87.1}, {"member": "N_C, S = 1/2", "note": "on the hexagonal site of C and the quasi-cubic site of Si", "HSE06": 233.0, "DD-PBE0": 214.0, "r²SCAN": 297.0, "PBEsol": 166.0}, {"member": "P_Si, S = 1/2", "note": "on the quasi-cubic site of Si and the quasi-cubic site of Si; never the lowest charge", "HSE06": 247.0, "DD-PBE0": 226.0, "r²SCAN": 306.0, "PBEsol": 176.0}, {"member": "Sc_Si, S = 1/2", "note": "on the hexagonal site of Si and the quasi-cubic site of Si", "HSE06": 210.0, "DD-PBE0": 199.0, "r²SCAN": 264.0, "PBEsol": 169.0}, {"member": "V_Si, S = 1/2", "note": "on the quasi-cubic site of Si and the quasi-cubic site of Si", "HSE06": -25.5, "DD-PBE0": -20.8, "r²SCAN": -21.9, "PBEsol": -14.9}], "agreement": {"margin": 1.0, "all methods": {"on_each_member's_sign": {"agree": 11, "disagree": 0}, "on_each_pair's_order": {"agree": 45, "disagree": 6, "too_close_to_tell": 4}}, "DD-PBE0 against HSE06": {"on_each_member's_sign": {"agree": 11, "disagree": 0}, "on_each_pair's_order": {"agree": 55, "disagree": 0}, "mean_difference": -13.0, "mean_absolute_difference_as_percent_of_the_mean_size": 8.5, "mean_absolute_difference_in_changes_between_members_as_percent_of_their_mean_size": 9.8}, "r²SCAN against HSE06": {"on_each_member's_sign": {"agree": 11, "disagree": 0}, "on_each_pair's_order": {"agree": 54, "disagree": 1}, "mean_difference": 35.6, "mean_absolute_difference_as_percent_of_the_mean_size": 22.7, "mean_absolute_difference_in_changes_between_members_as_percent_of_their_mean_size": 31.0}, "PBEsol against HSE06": {"on_each_member's_sign": {"agree": 11, "disagree": 0}, "on_each_pair's_order": {"agree": 45, "disagree": 6, "too_close_to_tell": 4}, "mean_difference": -43.8, "mean_absolute_difference_as_percent_of_the_mean_size": 28.1, "mean_absolute_difference_in_changes_between_members_as_percent_of_their_mean_size": 30.4}}}, {"quantity": "the principal hyperfine coupling of ²⁹Si, for the shell and along the axis where it's largest in HSE06, in MHz", "methods_and_checks": ["These are calculated by DFT in VASP, in HSE06, a dielectric-dependent PBE0, r²SCAN and PBEsol, all at HSE06's static structure, with no spin–orbit coupling. Even in the hybrids, a small isotropic part can be off by tens of per cent or more for that reason, as each record's tests on radicals show. Each cell has one k-point. For the same spin density a coupling goes as 1/S. Against measured couplings, HSE06's median error in size was 7% for nuclei other than transition-metal guests' own, which passed our check, and 39% for those, which missed it: d³ and d⁵ ions were too small, and the d⁷ and d⁸ ions of Co, Ni and Cu too large."], "members": [{"member": "Al_Si, S = 1/2", "note": "on the quasi-cubic site of Si and the quasi-cubic site of Si. In PBEsol this coupling differs between the one k-point and a mesh by 13% of the larger.", "HSE06": 33.4, "DD-PBE0": 27.7, "r²SCAN": 27.5, "PBEsol": 15.4}, {"member": "B_Si, S = 1/2", "note": "on the quasi-cubic site of Si and the quasi-cubic site of Si", "HSE06": 34.7, "DD-PBE0": 31.4, "r²SCAN": 34.4, "PBEsol": 24.8}, {"member": "Cl_C, S = 1/2", "note": "on the hexagonal site of C and the quasi-cubic site of Si", "HSE06": -222.0, "DD-PBE0": -211.0, "r²SCAN": -238.0, "PBEsol": -190.0}, {"member": "F_C, S = 1/2", "note": "on the hexagonal site of Si and the quasi-cubic site of C", "HSE06": -88.2, "DD-PBE0": -86.4, "r²SCAN": -95.9, "PBEsol": -80.9}, {"member": "Ga_Si, S = 1/2", "note": "on the hexagonal site of Si and the quasi-cubic site of Si", "HSE06": 28.2, "DD-PBE0": 24.1, "r²SCAN": 24.7, "PBEsol": 14.4}, {"member": "H_i, S = 1/2", "note": "on the hexagonal site of Si", "HSE06": -94.3, "DD-PBE0": -94.6, "r²SCAN": -101.0, "PBEsol": -94.7}, {"member": "Mg_Si, S = 1", "note": "on the hexagonal site of Si and the quasi-cubic site of Si; another state is close", "HSE06": 29.7, "DD-PBE0": 26.1, "r²SCAN": 28.4, "PBEsol": 19.2}, {"member": "N_C, S = 1/2", "note": "on the hexagonal site of C and the quasi-cubic site of Si", "HSE06": -76.5, "DD-PBE0": -75.2, "r²SCAN": -80.0, "PBEsol": -71.2}, {"member": "P_Si, S = 1/2", "note": "on the quasi-cubic site of Si and the quasi-cubic site of Si; never the lowest charge. In PBEsol this coupling differs between the one k-point and a mesh by 32% of the larger.", "HSE06": -72.1, "DD-PBE0": -71.0, "r²SCAN": -75.8, "PBEsol": -67.7}, {"member": "Sc_Si, S = 1/2", "note": "on the hexagonal site of Si and the quasi-cubic site of Si", "HSE06": 31.1, "DD-PBE0": 28.2, "r²SCAN": 30.8, "PBEsol": 22.1}, {"member": "V_Si, S = 1/2", "note": "on the quasi-cubic site of Si and the quasi-cubic site of Si", "HSE06": -40.0, "DD-PBE0": -43.0, "r²SCAN": -46.6, "PBEsol": -50.0}], "agreement": {"margin": 1.0, "all methods": {"on_each_member's_sign": {"agree": 11, "disagree": 0}, "on_each_pair's_order": {"agree": 52, "disagree": 2, "too_close_to_tell": 1}}, "DD-PBE0 against HSE06": {"on_each_member's_sign": {"agree": 11, "disagree": 0}, "on_each_pair's_order": {"agree": 54, "disagree": 0, "too_close_to_tell": 1}, "mean_difference": -0.7, "mean_absolute_difference_as_percent_of_the_mean_size": 5.1, "mean_absolute_difference_in_changes_between_members_as_percent_of_their_mean_size": 5.4}, "r²SCAN against HSE06": {"on_each_member's_sign": {"agree": 11, "disagree": 0}, "on_each_pair's_order": {"agree": 53, "disagree": 1, "too_close_to_tell": 1}, "mean_difference": -5.05, "mean_absolute_difference_as_percent_of_the_mean_size": 7.4, "mean_absolute_difference_in_changes_between_members_as_percent_of_their_mean_size": 5.4}, "PBEsol against HSE06": {"on_each_member's_sign": {"agree": 11, "disagree": 0}, "on_each_pair's_order": {"agree": 52, "disagree": 2, "too_close_to_tell": 1}, "mean_difference": -2.05, "mean_absolute_difference_as_percent_of_the_mean_size": 16.1, "mean_absolute_difference_in_changes_between_members_as_percent_of_their_mean_size": 17.0}}}]}